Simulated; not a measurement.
{"material": "P-3m1 GeSb₄Te₇(0001) on F-43m BAs(111)B", "family": "junctions of semiconductors and insulators", "design": {"substrate": "BAs", "film": "GeSb4Te7", "fit": 1}, "method": "Our DFT code. r²SCAN+rVV10 with PAW at 480 eV and a dipole correction, on two stoichiometric slabs that meet at one interface, in vacuum. A metal's slab is about 12 Å thick, and another's about 18 to 22 Å, or less in the densest crystals. The learned potential PET-MAD, with D3, thins the strained film, relaxes each slab's far face, and searches the placings of a few stored endings. It moves a magnetic metal, and some other magnets, only as a whole, and those thin as a usual metal does. For up to three pairs of endings, DFT then relaxes up to 6 Å on each side of the interface, with the rest of the film rigid, and the same atoms of each slab alone. The values are those of the pair with the highest work of separation less the cost of its two cuts, which is the potential's less what the bare slabs gain in DFT. Band edges are the unstrained bulk crystals' in HSE06, plus spin–orbit shifts from r²SCAN in VASP where an element is as heavy as Cu (in a magnet, only with Se, Br, Te or I). They are lined up by the atoms' potentials in each slab's middle, and followed to the interface along any field there. Where a metal's carriers enter r²SCAN's own bands, they are read just behind the relaxed atoms. The crystals were relaxed once beforehand in VASP's r²SCAN+rVV10, and PET-MAD ranked their faces.", "check_against_measurements": {"summary": "The valence offsets were compared with published measurements on 103 pairs, whatever face was measured, and the conduction offsets on 40, many of them derived from measured gaps. They were 0.91 and 0.93 eV off (root mean square). Half of the valence offsets were within 0.38 eV, but 19 missed by over 1 eV, and the worst by 3.9 eV. Sorted afterwards, those with a face that is said to be made neutral by a partly filled plane, or with a warning of a field, did no better than predicting no change, and those with a gap of over 6 eV were about 1.2 eV off. The work and the dipole are unchecked. About a fifth of the library was added after this comparison: most of its magnets, ordered alloys and semimetals, every crystal of over 24 atoms, and those with Pr, Nd or a noble gas.", "properties": {"valence offset": {"bar": "missed, with a mean error in a change of 0.92 eV, against a bar of 0.35 and 1.76 for predicting no change", "least_change_taken_as_resolved": "0.95 eV"}, "conduction offset": {"bar": "missed, with a mean error in a change of 0.70 eV, against a bar of 0.35 and 1.42 for predicting no change", "least_change_taken_as_resolved": "0.95 eV"}}}, "known_limit": "Our DFT code often warns that a k-mesh, which is shifted off Γ, lacks the crystal's symmetry. For 107 bulk crystals with that warning, the HSE06 gaps were within 0.1 eV of VASP's. Its effect on the slabs is untested.", "no_result": "The band edges of bulk GeSb₄Te₇ couldn't be calculated, so no DFT was run on the interface. The electrons did not reach self-consistency.", "run_times": ["r²SCAN+rVV10 potentials and edges of a bulk crystal in our DFT code, 2 runs (2 to 12 atoms): 4 to 17 s each on 16 vCPUs (AMD EPYC).", "HSE06 band edges of a bulk crystal in our DFT code, 2 runs (2 to 12 atoms): 8 to 36 s each on 16 vCPUs (AMD EPYC, Intel Xeon).", "structure search with the learned potential PET-MAD and D3 (276 atoms): 1,404 s on 16 vCPUs (AMD EPYC)."]}